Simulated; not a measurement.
{"series": "Paramagnetic pairs with Al on a site of Hf in Hf₀.₅Zr₀.₅O₂ in hafnia's polar orthorhombic form, with Hf and Zr in alternate (001) planes, at the charge 0", "what_changes": "its partner (a small v is a vacancy)", "about": "These values are gathered from the members' own records, and the series may have further members that aren't given here. A pair of members is compared in the methods that have both. The methods disagree on it if two put it in opposite orders, each by more than any stated margin, and it's otherwise too close to tell if one is within that margin. Signs are counted likewise. A percentage is null where the mean size is within the margin. Agreement between methods doesn't show that they're right.", "quantities": [{"quantity": "the principal hyperfine coupling of ¹⁷⁷Hf, for the shell and along the axis where it's largest in HSE06, in MHz", "methods_and_checks": ["These are calculated by DFT in VASP, in HSE06, a dielectric-dependent PBE0, r²SCAN and PBEsol, all at HSE06's static structure, with no spin–orbit coupling. Even in the hybrids, a small isotropic part can be off by tens of per cent or more for that reason, as each record's tests on radicals show. Each cell has one k-point. For the same spin density a coupling goes as 1/S. Against measured couplings, HSE06's median error in size was 7% for nuclei other than transition-metal guests' own, which passed our check, and 39% for those, which missed it: d³ and d⁵ ions were too small, and the d⁷ and d⁸ ions of Co, Ni and Cu too large."], "members": [{"member": "C_O, S = 1/2", "note": "on site 2 of O's 4 kinds (2 Hf and 1 Zr at a mean 2.11 Å in the crystal); a small coupling of Zr is rough", "HSE06": 25.3, "DD-PBE0": 26.0, "r²SCAN": 25.6, "PBEsol": 29.8}, {"member": "Si_Hf, S = 1/2", "note": "a small coupling of Zr is rough; perhaps not the lowest state", "HSE06": -7.94, "DD-PBE0": -7.98, "r²SCAN": -9.73, "PBEsol": -9.71}, {"member": "Ti_Hf, S = 1/2", "note": "a small coupling of Zr is rough; perhaps not the lowest state", "HSE06": -7.66, "DD-PBE0": -7.78, "r²SCAN": -9.4, "PBEsol": -9.34}, {"member": "W_Hf, S = 1/2", "note": "a small coupling of Zr is rough; the PAW file's error in its metal's a is large", "HSE06": 3.9, "DD-PBE0": 4.04, "r²SCAN": 3.99, "PBEsol": 4.76}, {"member": "v_O, S = 1/2", "note": "on site 3 of O's 4 kinds (2 Hf and 2 Zr at a mean 2.19 Å in the crystal); a small coupling of Zr is rough; the PAW file's error in its metal's a is large", "r²SCAN": 145.0}]}, {"quantity": "the principal hyperfine coupling of ¹⁷O, for the shell and along the axis where it's largest in HSE06, in MHz", "methods_and_checks": ["These are calculated by DFT in VASP, in HSE06, a dielectric-dependent PBE0, r²SCAN and PBEsol, all at HSE06's static structure, with no spin–orbit coupling. Even in the hybrids, a small isotropic part can be off by tens of per cent or more for that reason, as each record's tests on radicals show. Each cell has one k-point. For the same spin density a coupling goes as 1/S. Against measured couplings, HSE06's median error in size was 7% for nuclei other than transition-metal guests' own, which passed our check, and 39% for those, which missed it: d³ and d⁵ ions were too small, and the d⁷ and d⁸ ions of Co, Ni and Cu too large."], "members": [{"member": "C_O, S = 1/2", "note": "on site 2 of O's 4 kinds (2 Hf and 1 Zr at a mean 2.11 Å in the crystal); a small coupling of Zr is rough", "HSE06": -27.3, "DD-PBE0": -26.8, "r²SCAN": -37.4, "PBEsol": -22.9}, {"member": "Si_Hf, S = 1/2", "note": "a small coupling of Zr is rough; perhaps not the lowest state", "HSE06": -265.0, "DD-PBE0": -256.0, "r²SCAN": -293.0, "PBEsol": -208.0}, {"member": "Ti_Hf, S = 1/2", "note": "a small coupling of Zr is rough; perhaps not the lowest state", "HSE06": -275.0, "DD-PBE0": -266.0, "r²SCAN": -304.0, "PBEsol": -212.0}, {"member": "W_Hf, S = 1/2", "note": "a small coupling of Zr is rough; the PAW file's error in its metal's a is large", "HSE06": -18.7, "DD-PBE0": -18.4, "r²SCAN": -23.0, "PBEsol": -15.2}, {"member": "v_O, S = 1/2", "note": "on site 3 of O's 4 kinds (2 Hf and 2 Zr at a mean 2.19 Å in the crystal); a small coupling of Zr is rough; the PAW file's error in its metal's a is large", "HSE06": -18.4, "DD-PBE0": -18.2, "r²SCAN": -22.4, "PBEsol": -14.8}], "agreement": {"margin": 1.0, "all methods": {"on_each_member's_sign": {"agree": 5, "disagree": 0}, "on_each_pair's_order": {"agree": 9, "disagree": 0, "too_close_to_tell": 1}}, "DD-PBE0 against HSE06": {"on_each_member's_sign": {"agree": 5, "disagree": 0}, "on_each_pair's_order": {"agree": 9, "disagree": 0, "too_close_to_tell": 1}, "mean_difference": 3.8, "mean_absolute_difference_as_percent_of_the_mean_size": 3.1, "mean_absolute_difference_in_changes_between_members_as_percent_of_their_mean_size": 3.5}, "r²SCAN against HSE06": {"on_each_member's_sign": {"agree": 5, "disagree": 0}, "on_each_pair's_order": {"agree": 9, "disagree": 0, "too_close_to_tell": 1}, "mean_difference": -15.1, "mean_absolute_difference_as_percent_of_the_mean_size": 12.5, "mean_absolute_difference_in_changes_between_members_as_percent_of_their_mean_size": 9.7}, "PBEsol against HSE06": {"on_each_member's_sign": {"agree": 5, "disagree": 0}, "on_each_pair's_order": {"agree": 9, "disagree": 0, "too_close_to_tell": 1}, "mean_difference": 26.3, "mean_absolute_difference_as_percent_of_the_mean_size": 21.8, "mean_absolute_difference_in_changes_between_members_as_percent_of_their_mean_size": 22.7}}}, {"quantity": "the principal hyperfine coupling of ⁹¹Zr, for the shell and along the axis where it's largest in HSE06, in MHz", "methods_and_checks": ["These are calculated by DFT in VASP, in HSE06, a dielectric-dependent PBE0, r²SCAN and PBEsol, all at HSE06's static structure, with no spin–orbit coupling. Even in the hybrids, a small isotropic part can be off by tens of per cent or more for that reason, as each record's tests on radicals show. Each cell has one k-point. For the same spin density a coupling goes as 1/S. Against measured couplings, HSE06's median error in size was 7% for nuclei other than transition-metal guests' own, which passed our check, and 39% for those, which missed it: d³ and d⁵ ions were too small, and the d⁷ and d⁸ ions of Co, Ni and Cu too large."], "members": [{"member": "C_O, S = 1/2", "note": "on site 2 of O's 4 kinds (2 Hf and 1 Zr at a mean 2.11 Å in the crystal); a small coupling of Zr is rough", "HSE06": -16.1, "DD-PBE0": -16.5, "r²SCAN": -15.0, "PBEsol": -19.1}, {"member": "Si_Hf, S = 1/2", "note": "a small coupling of Zr is rough; perhaps not the lowest state", "HSE06": 8.23, "DD-PBE0": 7.41, "r²SCAN": 7.33, "PBEsol": 5.68}, {"member": "Ti_Hf, S = 1/2", "note": "a small coupling of Zr is rough; perhaps not the lowest state", "HSE06": 6.75, "DD-PBE0": 5.74, "r²SCAN": 5.62, "PBEsol": 4.58}, {"member": "W_Hf, S = 1/2", "note": "a small coupling of Zr is rough; the PAW file's error in its metal's a is large", "HSE06": -11.4, "DD-PBE0": -11.9, "r²SCAN": -10.9, "PBEsol": -14.0}, {"member": "v_O, S = 1/2", "note": "on site 3 of O's 4 kinds (2 Hf and 2 Zr at a mean 2.19 Å in the crystal); a small coupling of Zr is rough; the PAW file's error in its metal's a is large", "HSE06": -85.9, "DD-PBE0": -79.5, "r²SCAN": -80.7, "PBEsol": -84.1}], "agreement": {"margin": 1.0, "all methods": {"on_each_member's_sign": {"agree": 5, "disagree": 0}, "on_each_pair's_order": {"agree": 10, "disagree": 0}}, "DD-PBE0 against HSE06": {"on_each_member's_sign": {"agree": 5, "disagree": 0}, "on_each_pair's_order": {"agree": 10, "disagree": 0}, "mean_difference": 0.734, "mean_absolute_difference_as_percent_of_the_mean_size": 7.1, "mean_absolute_difference_in_changes_between_members_as_percent_of_their_mean_size": 7.2}, "r²SCAN against HSE06": {"on_each_member's_sign": {"agree": 5, "disagree": 0}, "on_each_pair's_order": {"agree": 10, "disagree": 0}, "mean_difference": 0.954, "mean_absolute_difference_as_percent_of_the_mean_size": 6.9, "mean_absolute_difference_in_changes_between_members_as_percent_of_their_mean_size": 6.9}, "PBEsol against HSE06": {"on_each_member's_sign": {"agree": 5, "disagree": 0}, "on_each_pair's_order": {"agree": 10, "disagree": 0}, "mean_difference": -1.7, "mean_absolute_difference_as_percent_of_the_mean_size": 9.4, "mean_absolute_difference_in_changes_between_members_as_percent_of_their_mean_size": 4.8}}}]}